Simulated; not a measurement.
{"series": "Adsorption of W(CO)6 on H-ended (100) faces", "what_changes": "the semiconductor", "about": "These values are gathered from the members' own records, and the series may have further members that aren't given here. A pair of members is compared in the methods that have both. The methods disagree on it if two put it in opposite orders, each by more than any stated margin, and it's otherwise too close to tell if one is within that margin. Signs are counted likewise. A percentage is null where the mean size is within the margin. Agreement between methods doesn't show that they're right.", "quantities": [{"quantity": "adsorption energy, in eV", "methods_and_checks": ["Plane-wave PAW DFT, with one adsorbate in a periodic slab's cell. A learned potential proposed the poses, r²SCAN+rVV10 relaxed the best, and the other functionals took its lowest structure, which they relaxed again on metals and left as it was elsewhere, so another form may be lower in them. Each value is for the lowest structure found in which the adsorbate stays whole, counted from the clean slab and the free adsorbate, and is negative for binding. A member that reacted in every start, or in effect in its lowest structure, is missing. Reactions weren't searched for and no barrier was calculated, so a member with no remark on a lower product may be only metastable too. Members can also differ in their cell, as each one's coverage shows, and unlike surfaces in their slab's thickness and in how fully they're ended."], "members": [{"member": "Si(100)-(2×1), with one H on each dimer atom", "note": "0.8 per nm²; no bond to the surface; its class is unchecked against measurements", "r²SCAN+rVV10": -0.42, "rev-vdW-DF2": -0.37, "RPBE-D3": -0.41, "HSE06-D3": -0.57, "ωB97M-V": -0.52}, {"member": "Si₀.₅Ge₀.₅(100)-(2×1), with one H on each dimer atom", "note": "0.8 per nm²; no bond to the surface; its class is unchecked against measurements", "r²SCAN+rVV10": -0.44, "rev-vdW-DF2": -0.37, "RPBE-D3": -0.43, "HSE06-D3": -0.59, "ωB97M-V": -0.53}, {"member": "Ge(100)-(2×1), with one H on each dimer atom", "note": "0.8 per nm²; no bond to the surface; its class is unchecked against measurements", "r²SCAN+rVV10": -0.46, "rev-vdW-DF2": -0.37, "RPBE-D3": -0.45, "HSE06-D3": -0.61, "ωB97M-V": -0.54}], "agreement": {"margin": 0.05, "all methods": {"on_each_member's_sign": {"agree": 3, "disagree": 0}, "on_each_pair's_order": {"agree": 0, "disagree": 0, "too_close_to_tell": 3}}, "rev-vdW-DF2 against r²SCAN+rVV10": {"on_each_member's_sign": {"agree": 3, "disagree": 0}, "on_each_pair's_order": {"agree": 0, "disagree": 0, "too_close_to_tell": 3}, "mean_difference": 0.07, "mean_absolute_difference_as_percent_of_the_mean_size": 15.9, "mean_absolute_difference_in_changes_between_members_as_percent_of_their_mean_size": null}, "RPBE-D3 against r²SCAN+rVV10": {"on_each_member's_sign": {"agree": 3, "disagree": 0}, "on_each_pair's_order": {"agree": 0, "disagree": 0, "too_close_to_tell": 3}, "mean_difference": 0.01, "mean_absolute_difference_as_percent_of_the_mean_size": 2.3, "mean_absolute_difference_in_changes_between_members_as_percent_of_their_mean_size": null}, "HSE06-D3 against r²SCAN+rVV10": {"on_each_member's_sign": {"agree": 3, "disagree": 0}, "on_each_pair's_order": {"agree": 0, "disagree": 0, "too_close_to_tell": 3}, "mean_difference": -0.15, "mean_absolute_difference_as_percent_of_the_mean_size": 34.1, "mean_absolute_difference_in_changes_between_members_as_percent_of_their_mean_size": null}, "ωB97M-V against r²SCAN+rVV10": {"on_each_member's_sign": {"agree": 3, "disagree": 0}, "on_each_pair's_order": {"agree": 0, "disagree": 0, "too_close_to_tell": 3}, "mean_difference": -0.09, "mean_absolute_difference_as_percent_of_the_mean_size": 20.5, "mean_absolute_difference_in_changes_between_members_as_percent_of_their_mean_size": null}}}]}